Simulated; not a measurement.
{"material": "Fm-3m KI(110) on R3m GeTe(11-20)", "family": "junctions of semiconductors and insulators", "design": {"substrate": "GeTe", "film": "KI", "fit": 1}, "method": "One abrupt interface between two stoichiometric slabs in vacuum, at 0 K, with the film strained to the substrate. Indices are on the axes of each space group's standard setting. Each crystal was relaxed beforehand in r²SCAN+rVV10 in VASP. The learned potential PET-MAD ranked its faces and endings, and with D3 chose the arrangement, and but for magnetic metals and some other magnets set the film's thinning and inner displacements and each slab's far face, which DFT holds as they are. r²SCAN+rVV10 in our DFT code (PAW, 480 eV, dipole correction) relaxed up to 6 Å on each side of the interface, and the same atoms of each slab alone, for up to three pairs of endings. The values are those of the pair with the highest work of separation less the cost of its two cuts, which is the potential's less what the bare slabs gain in DFT. Band edges are those of the unstrained bulk crystals in HSE06, plus any spin–orbit shift, lined up by the atoms' potentials in each slab's middle, and followed to the interface along any field there. The spin–orbit shifts of GeTe are HSE06's own, on that build. They're how far the whole zone's edges move, against the mean potential, when the coupling is turned on. The spin–orbit shifts of KI are from r²SCAN in VASP.", "check_against_measurements": {"summary": "The valence offsets were compared with published measurements on 103 pairs, whatever face was measured, and the conduction offsets on 40, many of them derived from measured gaps. They were 0.91 and 0.93 eV off (root mean square). Half of the valence offsets were within 0.38 eV, but 19 missed by over 1 eV, and the worst by 3.9 eV. Sorted afterwards, those with a face that is said to be made neutral by a partly filled plane, or with a warning of a field, did no better than predicting no change, and those with a gap of over 6 eV were about 1.2 eV off. The work and the dipole are unchecked. About a fifth of the library was added after this comparison: most of its magnets, ordered alloys and semimetals, every crystal of over 24 atoms, and those with Pr, Nd or a noble gas.", "properties": {"valence offset": {"bar": "missed, with a mean error in a change of 0.92 eV, against a bar of 0.35 and 1.76 for predicting no change", "least_change_taken_as_resolved": "0.95 eV"}, "conduction offset": {"bar": "missed, with a mean error in a change of 0.70 eV, against a bar of 0.35 and 1.42 for predicting no change", "least_change_taken_as_resolved": "0.95 eV"}}}, "known_limit": "Our DFT code often warns that a k-mesh, which is shifted off Γ, lacks the crystal's symmetry. For 107 bulk crystals with that warning, the HSE06 gaps were within 0.1 eV of VASP's. Its effect on the slabs is untested.", "warnings": ["Nothing tests how far the two crystals would react in time, or whether this interface could be grown. Other faces, endings or oxygen contents can give very different values."], "caution": "Some of these results are doubtful; see the notes after them.", "substrate": {"formula": "GeTe", "space_group": "R3m", "lattice_lengths_A": [4.177, 4.177, 10.751], "face": "(11-20)", "cells_in_the_ending": 1, "outer_planes_before_relaxing": "GeTe, GeTe at 2.1 Å", "on_the_relaxed_bare_face": "each element's outermost atom lies at a depth of 0.0 Å for Te and 0.2 Å for Ge", "hse06_gap_eV": 0.6, "r2scan_rvv10_gap_without_spin_orbit_coupling_eV": 0.55, "spin_orbit_coupling_included": true, "bare_ionisation_energy_eV": 4.69, "bare_electron_affinity_eV": 4.08}, "film": {"formula": "KI", "space_group": "Fm-3m", "lattice_lengths_A": [7.013, 7.013, 7.013], "face": "(110)", "cells_in_the_ending": 1, "outer_planes_before_relaxing": "KI, KI at 2.5 Å", "on_the_relaxed_bare_face": "each element's outermost atom lies at a depth of 0.0 Å for I and 0.1 Å for K", "note": "The lattice lengths are the unstrained crystal's, and the bare levels the strained film's.", "hse06_gap_eV": 4.71, "r2scan_rvv10_gap_without_spin_orbit_coupling_eV": 4.57, "spin_orbit_coupling_included": true, "bare_ionisation_energy_eV": 5.96, "bare_electron_affinity_eV": 1.25}, "fit": "3 cells of KI(110) on 4 of GeTe(11-20), with [1-1-2] along [1-10-1], in 103.7 Å² and 136 atoms; the film is strained by +2.2% and −2.7% in the plane and −0.6% along its normal", "values": {"valence_offset_eV": -1.9, "conduction_offset_eV": 2.21, "work_of_separation_J_per_m2": 0.23, "shortest_distance_across_A": 3.16, "interface_dipole_eV": -0.62, "alignment": "straddling (type I), with the lower conduction edge in GeTe and the higher valence edge in GeTe"}, "standard_errors": {}, "definitions": {"valence_offset_eV": "The film's valence edge less the substrate's.", "conduction_offset_eV": "The film's conduction edge less the substrate's.", "work_of_separation_J_per_m2": "The energy to part the interface into two relaxed slabs, with the film still strained.", "shortest_distance_across_A": "The shortest distance between an atom of the substrate and one of the film.", "interface_dipole_eV": "How far joining raises the film's levels against the substrate's, from where a common vacuum level puts them."}, "search": ["the learned potential PET-MAD, with D3's dispersion, relaxed 32 placings, and has a work of separation of 0.26 J/m² for this one", "GeTe ends, before relaxing and in one cell of its face, in GeTe, GeTe at 2.1 Å", "KI ends, before relaxing and in one cell of its face, in KI, KI at 2.5 Å"], "other_endings": [], "bonding": "shortest distance across 3.16 Å (I–Ge, the film's atom first); contacts within 1.17 times their covalent radii and 0.7 Å of both atoms' shortest: K–Te 3.9 per nm² at 3.60–3.90 Å, K–Ge 1.9 per nm² at 3.66–3.71 Å", "structure": {"cell_A": [[8.639, 0.0, 0.0], [0.562, 12.004, 0.0], [0.0, 0.0, 56.0]], "symbols": "Ge Te Ge Te Ge Te Ge Te Ge Te Ge Te Ge Te Ge Te Ge Te Ge Te Ge Te Ge Te Ge Te Ge Te Ge Te Ge Te Ge Te Ge Te Ge Te Ge Te Ge Te Ge Te Ge Te Ge Te Ge Te Ge Te Ge Te Ge Te Ge Te Ge Te Ge Te Ge Te Ge Te Ge Te Ge Te Ge Te Ge Te Ge Te Ge Te Ge Te Ge Te Ge Te Ge Te Ge Te K I K I K I K I K I K I K I K I K I K I K I K I K I K I K I K I K I K I K I K I K I K I K I K I", "substrate_atoms": 88, "positions_from_the_learned_potential_A": [[4.3, 6.07, 7.63], [4.1, 2.76, 7.36], [2.08, 2.94, 9.24], [2.08, 5.78, 9.43], [4.51, 6.08, 11.7], [4.14, 2.79, 11.62], [2.28, 2.99, 13.69], [2.13, 5.79, 13.69], [4.58, 5.99, 15.77], [4.15, 2.79, 15.77], [2.28, 2.99, 17.86], [2.13, 5.79, 17.86], [4.58, 5.99, 19.95], [4.15, 2.79, 19.95], [2.28, 2.99, 22.04], [2.13, 5.79, 22.04], [4.52, 6.08, 24.03], [4.12, 2.79, 24.12], [2.12, 2.92, 26.4], [2.09, 5.76, 26.28], [4.28, 6.01, 28.19], [4.13, 2.73, 28.3], [4.02, 0.07, 7.63], [4.39, 8.76, 7.36], [2.36, 8.94, 9.24], [2.36, 11.78, 9.43], [4.23, 0.08, 11.7], [4.42, 8.8, 11.62], [2.56, 8.99, 13.69], [2.41, 11.8, 13.69], [4.86, 11.99, 15.77], [4.43, 8.8, 15.77], [2.56, 8.99, 17.86], [2.41, 11.8, 17.86], [4.86, 11.99, 19.95], [4.43, 8.8, 19.95], [2.56, 8.99, 22.04], [2.41, 11.8, 22.04], [4.26, 0.05, 24.08], [4.45, 8.8, 24.09], [2.37, 8.92, 26.47], [2.37, 11.78, 26.4], [4.07, 0.07, 28.11], [4.33, 8.7, 28.4], [8.62, 6.07, 7.63], [8.42, 2.76, 7.36], [6.4, 2.94, 9.24], [6.4, 5.78, 9.43], [8.83, 6.08, 11.7], [8.46, 2.79, 11.62], [6.6, 2.99, 13.69], [6.45, 5.79, 13.69], [8.9, 5.99, 15.77], [8.47, 2.79, 15.77], [6.6, 2.99, 17.86], [6.45, 5.79, 17.86], [8.9, 5.99, 19.95], [8.47, 2.79, 19.95], [6.6, 2.99, 22.04], [6.45, 5.79, 22.04], [8.82, 6.05, 24.04], [8.46, 2.79, 24.11], [6.41, 2.93, 26.38], [6.41, 5.77, 26.31], [8.65, 6.07, 28.06], [8.38, 2.82, 28.28], [8.34, 0.07, 7.63], [8.71, 8.76, 7.36], [6.68, 8.94, 9.24], [6.68, 11.78, 9.43], [8.55, 0.08, 11.7], [8.74, 8.8, 11.62], [6.88, 8.99, 13.69], [6.73, 11.8, 13.69], [9.18, 11.99, 15.77], [8.75, 8.8, 15.77], [6.88, 8.99, 17.86], [6.73, 11.8, 17.86], [9.18, 11.99, 19.95], [8.75, 8.8, 19.95], [6.88, 8.99, 22.04], [6.73, 11.8, 22.04], [8.56, 0.05, 24.04], [8.72, 8.79, 24.12], [6.7, 8.94, 26.44], [6.68, 11.77, 26.31], [8.39, 0.13, 28.32], [8.78, 8.78, 28.27], [5.32, 6.93, 48.52], [2.54, 8.93, 48.64], [1.0, 6.93, 46.24], [3.78, 4.93, 46.19], [5.31, 6.94, 43.73], [2.52, 8.94, 43.73], [0.99, 6.94, 41.27], [3.77, 4.93, 41.27], [5.31, 6.94, 38.81], [2.52, 8.94, 38.81], [0.99, 6.94, 36.34], [3.77, 4.93, 36.34], [5.31, 6.93, 33.96], [2.52, 8.95, 33.96], [0.99, 7.08, 31.49], [3.79, 5.16, 31.5], [8.39, 10.93, 48.52], [5.04, 0.92, 48.64], [4.06, 10.93, 46.24], [6.85, 8.93, 46.19], [8.37, 10.94, 43.73], [5.02, 0.93, 43.73], [4.05, 10.94, 41.27], [6.84, 8.94, 41.27], [8.37, 10.94, 38.81], [5.02, 0.93, 38.81], [4.05, 10.94, 36.34], [6.84, 8.94, 36.34], [8.37, 10.95, 33.91], [5.02, 0.95, 33.81], [4.1, 10.75, 31.44], [6.83, 8.9, 31.73], [2.26, 2.92, 48.52], [8.11, 4.93, 48.64], [6.57, 2.93, 46.24], [0.71, 0.93, 46.19], [2.24, 2.93, 43.73], [8.09, 4.93, 43.73], [6.56, 2.93, 41.27], [0.7, 0.93, 41.27], [2.24, 2.93, 38.81], [8.09, 4.93, 38.81], [6.56, 2.93, 36.34], [0.7, 0.93, 36.34], [2.24, 2.93, 33.72], [8.1, 4.89, 33.82], [6.51, 2.96, 31.34], [0.75, 0.67, 31.35]], "relaxed_positions_A": [[4.3, 6.07, 7.63], [4.1, 2.76, 7.36], [2.08, 2.94, 9.24], [2.08, 5.78, 9.43], [4.51, 6.08, 11.7], [4.14, 2.79, 11.62], [2.28, 2.99, 13.69], [2.13, 5.79, 13.69], [4.58, 5.99, 15.77], [4.15, 2.79, 15.77], [2.28, 2.99, 17.86], [2.13, 5.79, 17.86], [4.58, 5.99, 19.95], [4.15, 2.79, 19.95], [2.28, 2.99, 22.04], [2.13, 5.79, 22.04], [4.51, 6.08, 24.03], [4.11, 2.78, 24.13], [2.12, 2.93, 26.34], [2.07, 5.78, 26.24], [4.26, 6.04, 28.17], [4.09, 2.72, 28.28], [4.02, 0.07, 7.63], [4.39, 8.76, 7.36], [2.36, 8.94, 9.24], [2.36, 11.78, 9.43], [4.23, 0.08, 11.7], [4.42, 8.8, 11.62], [2.56, 8.99, 13.69], [2.41, 11.8, 13.69], [4.86, 11.99, 15.77], [4.43, 8.8, 15.77], [2.56, 8.99, 17.86], [2.41, 11.8, 17.86], [4.86, 11.99, 19.95], [4.43, 8.8, 19.95], [2.56, 8.99, 22.04], [2.41, 11.8, 22.04], [4.24, 0.04, 24.06], [4.42, 8.79, 24.13], [2.36, 8.92, 26.43], [2.35, 11.78, 26.37], [4.04, 0.08, 28.07], [4.33, 8.7, 28.36], [8.62, 6.07, 7.63], [8.42, 2.76, 7.36], [6.4, 2.94, 9.24], [6.4, 5.78, 9.43], [8.83, 6.08, 11.7], [8.46, 2.79, 11.62], [6.6, 2.99, 13.69], [6.45, 5.79, 13.69], [8.9, 5.99, 15.77], [8.47, 2.79, 15.77], [6.6, 2.99, 17.86], [6.45, 5.79, 17.86], [8.9, 5.99, 19.95], [8.47, 2.79, 19.95], [6.6, 2.99, 22.04], [6.45, 5.79, 22.04], [8.81, 6.06, 24.03], [8.45, 2.78, 24.13], [6.41, 2.94, 26.36], [6.41, 5.8, 26.28], [8.63, 6.12, 28.04], [8.37, 2.83, 28.27], [8.34, 0.07, 7.63], [8.71, 8.76, 7.36], [6.68, 8.94, 9.24], [6.68, 11.78, 9.43], [8.55, 0.08, 11.7], [8.74, 8.8, 11.62], [6.88, 8.99, 13.69], [6.73, 11.8, 13.69], [9.18, 11.99, 15.77], [8.75, 8.8, 15.77], [6.88, 8.99, 17.86], [6.73, 11.8, 17.86], [9.18, 11.99, 19.95], [8.75, 8.8, 19.95], [6.88, 8.99, 22.04], [6.73, 11.8, 22.04], [8.55, 0.06, 24.04], [8.71, 8.78, 24.15], [6.68, 8.94, 26.37], [6.66, 11.78, 26.26], [8.37, 0.16, 28.32], [8.75, 8.78, 28.24], [5.33, 6.92, 48.5], [2.54, 8.92, 48.63], [1.0, 6.93, 46.22], [3.79, 4.92, 46.18], [5.31, 6.93, 43.72], [2.52, 8.93, 43.72], [0.99, 6.93, 41.25], [3.78, 4.93, 41.25], [5.31, 6.93, 38.79], [2.52, 8.93, 38.79], [0.99, 6.93, 36.33], [3.78, 4.93, 36.33], [5.32, 6.93, 33.95], [2.52, 8.94, 33.93], [0.98, 7.07, 31.49], [3.79, 5.17, 31.43], [8.4, 10.92, 48.5], [5.05, 0.92, 48.63], [4.07, 10.93, 46.22], [6.85, 8.93, 46.18], [8.38, 10.93, 43.72], [5.03, 0.93, 43.72], [4.06, 10.93, 41.25], [6.84, 8.93, 41.25], [8.38, 10.93, 38.79], [5.03, 0.93, 38.79], [4.06, 10.93, 36.33], [6.84, 8.93, 36.33], [8.37, 10.94, 33.91], [5.02, 0.95, 33.77], [4.11, 10.74, 31.44], [6.83, 8.9, 31.69], [2.26, 2.92, 48.5], [8.11, 4.92, 48.63], [6.57, 2.93, 46.22], [0.72, 0.92, 46.18], [2.24, 2.93, 43.72], [8.1, 4.93, 43.72], [6.56, 2.93, 41.25], [0.71, 0.93, 41.25], [2.24, 2.93, 38.79], [8.1, 4.93, 38.79], [6.56, 2.93, 36.33], [0.71, 0.93, 36.33], [2.25, 2.93, 33.73], [8.1, 4.88, 33.79], [6.51, 2.96, 31.34], [0.75, 0.64, 31.27]], "largest_force_eV_per_A": 0.045}, "notes_on_the_results": {"warnings": ["The comparison with measurements had no search of the whole zone, and took every spin–orbit shift from r²SCAN, so it doesn't test how the edges of GeTe are found here."]}, "run_times": ["structure search with the learned potential PET-MAD and D3 (136 atoms): 156 s on 16 vCPUs (AMD EPYC).", "r²SCAN+rVV10 potentials and edges of a bulk crystal in our DFT code, 2 runs (2 atoms): 4 to 11 s each on 16 vCPUs (AMD EPYC).", "HSE06 band edges of a bulk crystal in our DFT code, 2 runs (2 atoms): 7 to 11 s each on 16 vCPUs (AMD EPYC).", "r²SCAN+rVV10 relaxation of a slab in our DFT code, 3 runs (48 to 136 atoms): 44 to 187 s each on 16 vCPUs (AMD EPYC, Intel Xeon).", "r²SCAN+rVV10 single point of a slab in our DFT code, 3 runs (48 to 136 atoms): 34 to 234 s each on 16 vCPUs (AMD EPYC, Intel Xeon).", "HSE06 band edges of GeTe, at listed points and over the zone, in our DFT code (2 atoms): 11 s on 16 vCPUs (AMD EPYC).", "HSE06 band edges of GeTe over the zone, without and with spin–orbit coupling, each started from r²SCAN, in our DFT code (2 atoms): 110 s on 16 vCPUs (Intel Xeon).", "HSE06 band edges of KI, at listed points and over the zone, in our DFT code (2 atoms): 12 s on 16 vCPUs (AMD EPYC)."]}